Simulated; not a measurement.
{"formula": "BaNi6B4", "space_group": "P-3m1", "property": "pair of antisites", "of": {"defect": "two of B, Ba and Ni on each other's sites", "charge": 0}, "method": {"name": "r²SCAN supercell, relaxed in a fixed cell", "program": "dft", "known_error": "It wasn't checked against measurement; in our tests larger cells changed it by up to 0.52 eV, and may change it by more where the two atoms aren't neighbours or leave their sites."}, "notes": ["An element's sites are numbered in the order in which the structure lists them."], "structure": {"cell": {"a": 5.73, "c": 4.761}, "sites": [["Ba", "1a", 0, 0, 0], ["Ni", "6i", 0.4767, 0.5233, 0.2536], ["B", "2d", "1/3", "2/3", 0.5708], ["B", "2d", "1/3", "2/3", 0.932]], "relaxed_in": "r²SCAN", "starting_structure": "a guess, made by putting other elements into another crystal's structure, and relaxing or resizing it with learned potentials"}, "values": {"energy_to_exchange_two_nearby_atoms_eV": null}, "ground_state": {"method": "r²SCAN", "program": "dft", "energy_above_hull_meV_per_atom": 59, "magnetic_order": "none"}, "notes_on_the_results": {"notes": ["Its energy isn't settled. The crystal itself has a lower form, into which the defect lets it relax. With both atoms back on their own sites, the supercell of 66 atoms relaxes to 40 meV per atom under the crystal, or 2.62 eV in all. There Ba has moved furthest, by 1.20 Å, and to within 0.1 Å the space group is P-6. A pair that lies 3.06 eV above the cheapest fails a check. It seems to shift the Fermi level of so small a supercell, which can make its energy far too high. In a supercell of 66 atoms that repeats every 9.5 Å, the calculation gave 1.58 eV for the exchange of B1–Ni (2.06 Å). The swap is set against the supercell relaxed without it, which lies 2.62 eV under the undistorted crystal. A lone swap's energy in this crystal may be very different, so nothing here counts as a value. A learned potential (PET-OMat) finds the crystal itself ready to distort, as DFT does, so DFT started from the undistorted crystal. Other minima weren't looked for, and one may be lower. Ba–Ni (3.12 Å) and Ba–Ni (4.57 Å) don't count, since on relaxing one of the two atoms goes back to its own site."]}, "run_times": {"this_property": ["The learned potential PET-OMat, relaxations of a supercell with an antisite pair, 2 runs (66 atoms): 42 s (2 defect positions) and 62 s (7 defect positions) on 16 vCPUs (Intel Xeon).", "r²SCAN relaxation in a fixed cell, 12 runs (66 atoms, 3×3×3 k-mesh): from 89 s (10 steps) to 10 min (29 steps) on 16 vCPUs, summing to 44 min.", "r²SCAN single point, 22 runs: from 17 s (11 atoms, 1,296 k-points) to 7.2 min (66 atoms, 6×6×6 k-mesh) on 16 vCPUs, summing to 59 min.", "r²SCAN single point (11 atoms, 162 k-points): 6 s on 4 vCPUs (AMD EPYC).", "Together these used 28 vCPU-hours.", "Its runs, timed or not, include those on the perfect crystal."]}}